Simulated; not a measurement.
{"material": "Fd-3m ZnGa₂O₄(111) on P6₃/mmc InGaO₃(0001)", "family": "junctions of semiconductors and insulators", "design": {"substrate": "InGaO3", "film": "ZnGa2O4", "fit": 1}, "method": "One abrupt interface between two stoichiometric slabs in vacuum, at 0 K, with the film strained to the substrate. Indices are on the axes of each space group's standard setting. Each crystal was relaxed beforehand in r²SCAN+rVV10 in VASP. The learned potential PET-MAD ranked its faces and endings, and with D3 chose the arrangement, and but for magnetic metals and some other magnets set the film's thinning and inner displacements and each slab's far face, which DFT holds as they are. r²SCAN+rVV10 in our DFT code (PAW, 480 eV, dipole correction) relaxed up to 6 Å on each side of the interface, and the same atoms of each slab alone, for up to three pairs of endings. The values are those of the pair with the highest work of separation less the cost of its two cuts, which is the potential's. Band edges are those of the unstrained bulk crystals in HSE06, plus any spin–orbit shift from r²SCAN in VASP, lined up by the atoms' potentials in each slab's middle, and followed to the interface along any field there.", "check_against_measurements": {"summary": "The valence offsets were compared with published measurements on 103 pairs, whatever face was measured, and the conduction offsets on 40, many of them derived from measured gaps. They were 0.91 and 0.93 eV off (root mean square). Half of the valence offsets were within 0.38 eV, but 19 missed by over 1 eV, and the worst by 3.9 eV. Sorted afterwards, those with a face that is said to be made neutral by a partly filled plane, or with a warning of a field, did no better than predicting no change, and those with a gap of over 6 eV were about 1.2 eV off. The work and the dipole are unchecked. About a fifth of the library was added after this comparison: most of its magnets, ordered alloys and semimetals, every crystal of over 24 atoms, and those with Pr, Nd or a noble gas.", "properties": {"valence offset": {"bar": "missed, with a mean error in a change of 0.92 eV, against a bar of 0.35 and 1.76 for predicting no change", "least_change_taken_as_resolved": "0.95 eV"}, "conduction offset": {"bar": "missed, with a mean error in a change of 0.70 eV, against a bar of 0.35 and 1.42 for predicting no change", "least_change_taken_as_resolved": "0.95 eV"}}}, "warnings": ["InGaO₃'s bare levels, and so the dipole, are those of its partly filled plane, and may be far from a real surface's.", "Nothing tests whether the two crystals would react, or whether this interface could be grown. Other faces, endings or oxygen contents can give very different values."], "caution": "Some of these results are doubtful; see the notes after them.", "substrate": {"formula": "InGaO3", "space_group": "P6_3/mmc", "lattice_lengths_A": [3.322, 3.322, 12.027], "face": "(0001)", "cells_in_the_ending": 2, "outer_planes_before_relaxing": "GaO, O₂ at 2.0 Å", "hse06_gap_eV": 3.3, "r2scan_rvv10_gap_without_spin_orbit_coupling_eV": 2.19, "spin_orbit_coupling_included": true, "bare_ionisation_energy_eV": 8.01, "bare_electron_affinity_eV": 4.71}, "film": {"formula": "ZnGa2O4", "space_group": "Fd-3m", "lattice_lengths_A": [8.322, 8.322, 8.322], "face": "(111)", "cells_in_the_ending": 2, "outer_planes_before_relaxing": "Ga, Zn₂ at 0.6 Å, O₈ at 1.3 Å, Ga₆ at 2.4 Å", "note": "The lattice lengths are the unstrained crystal's, and the bare levels the strained film's.", "hse06_gap_eV": 4.42, "r2scan_rvv10_gap_without_spin_orbit_coupling_eV": 3.2, "spin_orbit_coupling_included": true, "bare_ionisation_energy_eV": 6.4, "bare_electron_affinity_eV": 1.98}, "fit": "2 cells of ZnGa₂O₄(111) on 6 of InGaO₃(0001), with [1-10] along [01-10], in 57.3 Å² and 202 atoms; the film is strained by −2.2% and −2.2% in the plane and +1.6% along its normal", "values": {"valence_offset_eV": 0.69, "conduction_offset_eV": 1.81, "work_of_separation_J_per_m2": 2.54, "shortest_distance_across_A": 1.81, "interface_dipole_eV": -0.92, "alignment": "staggered (type II), with the lower conduction edge in InGaO₃ and the higher valence edge in ZnGa₂O₄"}, "standard_errors": {}, "definitions": {"valence_offset_eV": "The film's valence edge less the substrate's.", "conduction_offset_eV": "The film's conduction edge less the substrate's.", "work_of_separation_J_per_m2": "The energy to part the interface into two relaxed slabs, with the film still strained.", "shortest_distance_across_A": "The shortest distance between an atom of the substrate and one of the film.", "interface_dipole_eV": "How far joining raises the film's levels against the substrate's, from where a common vacuum level puts them."}, "search": ["the learned potential PET-MAD, with D3's dispersion, relaxed 32 placings, and has a work of separation of 2.46 J/m² for this one", "InGaO₃(0001) is made neutral by a partly filled outer plane, and ends, before relaxing and in 2 cells of its face, in GaO, O₂ at 2.0 Å", "ZnGa₂O₄(111) is made neutral by a partly filled outer plane, and ends, before relaxing and in 2 cells of its face, in Ga, Zn₂ at 0.6 Å, O₈ at 1.3 Å, Ga₆ at 2.4 Å"], "other_endings": [], "bonding": "shortest distance across 1.81 Å (O–Ga, the film's atom first); contacts within 1.17 times their covalent radii and 0.7 Å of both atoms' shortest: O–Ga 7.0 per nm² at 1.81–2.00 Å, Ga–O 5.2 per nm² at 1.84–1.98 Å, Zn–O 3.5 per nm² at 2.11–2.18 Å", "structure": {"cell_A": [[-4.982, -2.877, 0.0], [4.982, -8.63, 0.0], [0.0, 0.0, 51.2]], "symbols": "Ga O O O In In O O Ga O Ga O O O In In O O Ga O Ga O O O In In O O O Ga Ga O O O In In O O Ga O Ga O O O In In O O Ga O Ga O O O In In O O O Ga Ga O O O In In O O Ga O Ga O O O In In O O Ga O Ga O O O In In O O O Ga Ga Zn Zn O O O O O O O O Ga Ga Ga Ga Ga Ga O O O O O O O O Zn Zn Ga Ga Zn Zn O O O O O O O O Ga Ga Ga Ga Ga Ga O O O O O O O O Zn Zn Ga Ga Zn Zn O O O O O O O O Ga Ga Ga Ga Ga Ga O O O O O O O O Zn Zn Ga Ga Zn Zn O O O O O O O O Ga Ga Ga Ga Ga Ga O O O O O O O O Zn Zn Ga", "substrate_atoms": 90, "positions_from_the_learned_potential_A": [[0.37, -7.46, 7.35], [-0.4, -5.99, 6.65], [1.62, -4.82, 9.21], [0.04, -7.65, 9.13], [3.28, -5.78, 10.17], [0.03, -5.73, 10.32], [-0.01, -3.84, 11.33], [-1.65, -6.7, 11.25], [-0.0, -3.84, 13.25], [-1.66, -8.63, 13.25], [-1.66, -6.71, 13.25], [-0.0, -5.75, 13.25], [-0.0, -3.84, 15.2], [-1.66, -6.71, 15.2], [-1.66, -8.63, 16.26], [-0.0, -5.75, 16.26], [1.66, -4.79, 17.31], [-0.0, -7.67, 17.31], [1.66, -4.79, 19.26], [-1.66, -8.63, 19.26], [-0.0, -7.67, 19.26], [-0.0, -5.75, 19.26], [1.69, -4.8, 21.18], [-0.04, -7.73, 21.15], [-1.63, -8.65, 22.41], [-0.06, -5.72, 21.99], [-0.07, -4.01, 23.34], [-1.48, -6.68, 23.14], [-1.7, -8.55, 24.67], [-1.79, -6.72, 25.1], [-1.29, -4.58, 7.35], [-2.06, -3.11, 6.65], [-0.04, -1.94, 9.21], [-1.62, -4.77, 9.13], [1.62, -2.9, 10.17], [-1.63, -2.86, 10.32], [3.31, -9.59, 11.33], [-3.31, -3.83, 11.25], [-1.66, -0.96, 13.25], [1.66, -2.88, 13.25], [-3.32, -3.84, 13.25], [-1.66, -2.88, 13.25], [-1.66, -0.96, 15.2], [-3.32, -3.84, 15.2], [1.66, -2.88, 16.26], [-1.66, -2.88, 16.26], [-0.0, -1.92, 17.31], [-1.66, -4.79, 17.31], [-0.0, -1.92, 19.26], [1.66, -2.88, 19.26], [-1.66, -4.79, 19.26], [-1.66, -2.88, 19.26], [0.07, -1.86, 21.29], [-1.83, -4.72, 21.22], [1.65, -3.03, 22.37], [-1.52, -2.89, 22.26], [2.58, -8.5, 24.13], [-2.47, -2.58, 24.07], [-3.14, -5.54, 24.45], [-3.5, -3.84, 24.86], [-2.95, -1.71, 7.35], [1.26, -8.86, 6.65], [3.28, -7.69, 9.21], [1.7, -10.52, 9.13], [4.94, -8.65, 10.17], [1.69, -8.61, 10.32], [1.65, -6.72, 11.33], [0.01, -9.58, 11.25], [1.66, -6.71, 13.25], [0.0, 0.0, 13.25], [-0.0, -9.59, 13.25], [1.66, -8.63, 13.25], [1.66, -6.71, 15.2], [-0.0, -9.59, 15.2], [0.0, 0.0, 16.26], [1.66, -8.63, 16.26], [3.32, -7.67, 17.31], [1.66, -10.55, 17.31], [3.32, -7.67, 19.26], [0.0, 0.0, 19.26], [1.66, -10.55, 19.26], [1.66, -8.63, 19.26], [3.29, -7.71, 21.26], [-3.2, -1.93, 21.28], [0.02, -11.39, 22.21], [1.57, -8.58, 22.26], [1.39, -6.57, 23.17], [0.1, -9.65, 23.34], [-0.11, -1.03, 23.96], [2.01, -6.93, 24.85], [-3.24, -3.92, 44.55], [0.03, -9.6, 43.84], [0.13, -4.01, 43.77], [3.28, -6.84, 43.44], [-4.0, -2.6, 43.58], [1.0, -8.16, 43.44], [-1.71, -3.9, 43.58], [0.99, -5.5, 43.41], [0.96, -2.36, 43.58], [-1.6, -6.77, 43.31], [-1.55, -1.1, 43.3], [0.02, -1.04, 42.26], [-2.36, -5.45, 42.24], [-2.39, -2.43, 42.26], [0.1, -6.84, 42.42], [2.56, -8.23, 42.42], [2.59, -5.4, 42.42], [-3.24, -3.93, 41.36], [1.75, -6.82, 41.28], [1.88, -9.71, 41.1], [-0.83, -8.11, 41.13], [4.19, -8.38, 41.1], [1.87, -3.92, 41.1], [-0.8, -2.41, 41.12], [-0.82, -5.47, 41.1], [0.06, -9.64, 40.42], [0.1, -3.97, 40.39], [-1.56, -6.84, 39.88], [-1.59, -1.03, 39.86], [-3.23, -3.94, 39.31], [1.74, -6.8, 39.36], [-0.06, -1.06, 38.58], [-2.34, -5.5, 38.59], [-2.34, -2.37, 38.59], [-0.06, -6.81, 38.58], [2.64, -8.38, 38.59], [2.65, -5.24, 38.59], [0.08, -9.69, 38.47], [0.08, -3.93, 38.47], [1.74, -3.93, 37.42], [-0.75, -8.25, 37.42], [-0.75, -5.37, 37.42], [1.74, -9.69, 37.42], [-0.75, -2.5, 37.42], [4.23, -8.25, 37.42], [-1.58, -6.81, 36.37], [-1.58, -1.06, 36.37], [-1.44, -3.93, 36.25], [0.84, -11.0, 36.25], [0.84, -2.62, 36.25], [3.55, -6.81, 36.25], [0.84, -5.25, 36.25], [0.84, -8.38, 36.25], [-3.24, -3.93, 35.55], [1.74, -6.81, 35.55], [0.08, -9.69, 34.98], [0.08, -3.93, 34.98], [-1.58, -6.81, 34.41], [-1.58, -1.06, 34.41], [1.6, -3.94, 33.7], [-0.68, -8.38, 33.71], [-0.68, -5.24, 33.71], [1.6, -9.69, 33.7], [-0.68, -2.62, 33.71], [4.31, -8.12, 33.71], [-3.24, -3.93, 33.59], [1.74, -6.81, 33.59], [3.4, -6.81, 32.54], [-4.07, -2.5, 32.54], [0.91, -8.25, 32.54], [-1.58, -3.93, 32.54], [0.91, -5.37, 32.54], [0.91, -2.49, 32.54], [0.08, -9.69, 31.49], [0.08, -3.93, 31.49], [0.22, -6.81, 31.37], [-2.48, -5.25, 31.37], [2.5, -5.5, 31.37], [0.22, -1.06, 31.37], [2.5, -8.12, 31.37], [-2.48, -2.62, 31.37], [-1.58, -6.81, 30.69], [-1.58, -1.05, 30.68], [-3.24, -3.94, 30.09], [1.74, -6.82, 30.11], [0.07, -9.67, 29.51], [0.07, -3.94, 29.51], [3.24, -6.85, 28.86], [-4.01, -2.63, 28.84], [1.02, -8.12, 28.89], [-1.73, -3.95, 28.78], [1.0, -5.5, 28.82], [0.96, -2.36, 28.82], [-1.58, -6.73, 28.75], [-1.59, -1.08, 28.72], [0.03, -1.04, 27.68], [-2.44, -5.42, 27.64], [-2.42, -2.49, 27.67], [0.07, -6.76, 27.68], [2.54, -8.3, 27.67], [2.65, -5.38, 27.7], [-3.28, -3.92, 26.67], [1.72, -6.84, 26.64], [1.82, -9.74, 26.48], [-0.68, -8.19, 26.81], [4.14, -8.37, 26.47], [1.85, -4.02, 26.57], [-0.8, -2.4, 26.45], [-0.82, -5.53, 26.27], [-0.05, -9.57, 25.57], [0.13, -3.87, 25.43], [-1.63, -1.16, 25.18]], "relaxed_positions_A": [[0.37, -7.46, 7.35], [-0.4, -5.99, 6.65], [1.62, -4.82, 9.21], [0.04, -7.65, 9.13], [3.28, -5.78, 10.17], [0.03, -5.73, 10.32], [-0.01, -3.84, 11.33], [-1.65, -6.7, 11.25], [0.0, -3.84, 13.25], [-1.66, -8.63, 13.25], [-1.66, -6.71, 13.25], [0.0, -5.75, 13.25], [0.0, -3.84, 15.2], [-1.66, -6.71, 15.2], [-1.66, -8.63, 16.26], [0.0, -5.75, 16.26], [1.66, -4.79, 17.31], [0.0, -7.67, 17.31], [1.66, -4.79, 19.26], [-1.66, -8.63, 19.26], [0.0, -7.67, 19.26], [0.0, -5.75, 19.26], [1.69, -4.79, 21.17], [-0.03, -7.74, 21.14], [-1.63, -8.66, 22.42], [-0.06, -5.72, 21.99], [-0.06, -4.01, 23.35], [-1.47, -6.69, 23.14], [-1.71, -8.54, 24.67], [-1.79, -6.72, 25.1], [-1.29, -4.58, 7.35], [-2.06, -3.11, 6.65], [-0.04, -1.94, 9.21], [-1.62, -4.77, 9.13], [1.62, -2.9, 10.17], [-1.63, -2.86, 10.32], [3.31, -9.59, 11.33], [-3.31, -3.83, 11.25], [-1.66, -0.96, 13.25], [1.66, -2.88, 13.25], [-3.32, -3.84, 13.25], [-1.66, -2.88, 13.25], [-1.66, -0.96, 15.2], [-3.32, -3.84, 15.2], [1.66, -2.88, 16.26], [-1.66, -2.88, 16.26], [0.0, -1.92, 17.31], [-1.66, -4.79, 17.31], [0.0, -1.92, 19.26], [1.66, -2.88, 19.26], [-1.66, -4.79, 19.26], [-1.66, -2.88, 19.26], [0.07, -1.86, 21.28], [-1.82, -4.72, 21.22], [1.65, -3.02, 22.37], [-1.51, -2.89, 22.28], [2.6, -8.49, 24.12], [-2.48, -2.56, 24.08], [-3.1, -5.5, 24.44], [-3.51, -3.82, 24.86], [-2.95, -1.71, 7.35], [1.26, -8.86, 6.65], [3.28, -7.69, 9.21], [1.7, -10.52, 9.13], [4.94, -8.65, 10.17], [1.69, -8.61, 10.32], [1.65, -6.72, 11.33], [0.01, -9.58, 11.25], [1.66, -6.71, 13.25], [0.0, 0.0, 13.25], [0.0, -9.59, 13.25], [1.66, -8.63, 13.25], [1.66, -6.71, 15.2], [0.0, -9.59, 15.2], [0.0, 0.0, 16.26], [1.66, -8.63, 16.26], [3.32, -7.67, 17.31], [1.66, -10.55, 17.31], [3.32, -7.67, 19.26], [0.0, 0.0, 19.26], [1.66, -10.55, 19.26], [1.66, -8.63, 19.26], [3.3, -7.71, 21.25], [-3.2, -1.94, 21.27], [0.02, -11.39, 22.22], [1.58, -8.59, 22.26], [1.38, -6.58, 23.17], [0.09, -9.64, 23.34], [-0.11, -1.05, 23.95], [2.01, -6.94, 24.85], [-3.25, -3.93, 44.55], [0.02, -9.6, 43.84], [0.12, -4.01, 43.77], [3.27, -6.84, 43.44], [-4.01, -2.6, 43.58], [0.99, -8.16, 43.44], [-1.72, -3.9, 43.58], [0.98, -5.5, 43.41], [0.95, -2.36, 43.58], [-1.61, -6.77, 43.31], [-1.56, -1.1, 43.3], [0.01, -1.04, 42.26], [-2.37, -5.45, 42.24], [-2.4, -2.43, 42.26], [0.1, -6.84, 42.42], [2.56, -8.23, 42.42], [2.59, -5.41, 42.42], [-3.24, -3.94, 41.36], [1.75, -6.83, 41.28], [1.87, -9.71, 41.1], [-0.83, -8.11, 41.14], [4.18, -8.38, 41.1], [1.86, -3.92, 41.1], [-0.8, -2.41, 41.12], [-0.83, -5.47, 41.1], [0.05, -9.65, 40.43], [0.1, -3.97, 40.39], [-1.57, -6.84, 39.88], [-1.6, -1.03, 39.86], [-3.24, -3.94, 39.31], [1.73, -6.8, 39.36], [-0.07, -1.06, 38.59], [-2.35, -5.5, 38.59], [-2.34, -2.37, 38.59], [-0.07, -6.81, 38.59], [2.64, -8.38, 38.59], [2.64, -5.24, 38.59], [0.07, -9.69, 38.47], [0.07, -3.93, 38.47], [1.74, -3.94, 37.42], [-0.75, -8.25, 37.42], [-0.76, -5.37, 37.42], [1.74, -9.69, 37.42], [-0.75, -2.5, 37.42], [4.23, -8.25, 37.42], [-1.58, -6.81, 36.37], [-1.58, -1.06, 36.37], [-1.44, -3.93, 36.25], [0.84, -11.0, 36.25], [0.83, -2.63, 36.25], [3.54, -6.81, 36.25], [0.84, -5.25, 36.25], [0.83, -8.38, 36.25], [-3.25, -3.94, 35.55], [1.73, -6.81, 35.55], [0.07, -9.69, 34.98], [0.07, -3.94, 34.98], [-1.58, -6.81, 34.41], [-1.58, -1.06, 34.41], [1.59, -3.94, 33.71], [-0.68, -8.38, 33.71], [-0.68, -5.24, 33.71], [1.59, -9.69, 33.71], [-0.68, -2.62, 33.71], [4.3, -8.12, 33.71], [-3.25, -3.93, 33.59], [1.73, -6.81, 33.59], [3.4, -6.81, 32.54], [-4.08, -2.5, 32.54], [0.9, -8.25, 32.54], [-1.59, -3.94, 32.54], [0.91, -5.37, 32.54], [0.9, -2.5, 32.54], [0.08, -9.69, 31.49], [0.08, -3.93, 31.49], [0.22, -6.81, 31.37], [-2.49, -5.25, 31.37], [2.49, -5.5, 31.37], [0.22, -1.06, 31.37], [2.5, -8.12, 31.37], [-2.49, -2.63, 31.37], [-1.59, -6.81, 30.69], [-1.59, -1.06, 30.69], [-3.25, -3.94, 30.1], [1.74, -6.82, 30.11], [0.07, -9.68, 29.52], [0.06, -3.94, 29.52], [3.24, -6.85, 28.85], [-4.01, -2.63, 28.84], [1.01, -8.12, 28.89], [-1.74, -3.96, 28.78], [0.99, -5.5, 28.82], [0.95, -2.36, 28.82], [-1.59, -6.74, 28.74], [-1.6, -1.08, 28.71], [0.03, -1.04, 27.69], [-2.45, -5.42, 27.65], [-2.42, -2.49, 27.68], [0.06, -6.78, 27.69], [2.53, -8.3, 27.68], [2.63, -5.38, 27.7], [-3.29, -3.92, 26.67], [1.71, -6.85, 26.64], [1.82, -9.74, 26.49], [-0.69, -8.2, 26.8], [4.14, -8.38, 26.46], [1.84, -4.02, 26.56], [-0.81, -2.41, 26.45], [-0.83, -5.53, 26.28], [-0.04, -9.59, 25.6], [0.11, -3.89, 25.46], [-1.64, -1.16, 25.19]], "largest_force_eV_per_A": 0.066}, "notes_on_the_results": {"known_limit": "The crystals have begun to react or mix, which the values include, where atoms have lost at least half of their shortest bonds to their own crystal and are bonded to the other: 2 O of InGaO₃ (from In to Ga) and 1 O of InGaO₃ (from Ga to Ga). Our DFT code often warns that a k-mesh, which is shifted off Γ, lacks the crystal's symmetry. For 107 bulk crystals with that warning, the HSE06 gaps were within 0.1 eV of VASP's. Its effect on the slabs is untested.", "warnings": ["The slab of ZnGa₂O₄ carries a field, by which its levels are put 0.32 eV lower at the interface than in its middle. The values are less sure for that.", "Alone, the slab of ZnGa₂O₄ has states deep in its gap, as a face that isn't fully reconstructed does. Its bare levels, the dipole and the work may therefore be far from a real surface's.", "The joined cell has next to no gap in r²SCAN, so the offsets depend on how the states there are filled.", "The joined cell has rearranged, moving an atom of Ga in InGaO₃ by 3.0 Å, and another search could end elsewhere."]}, "run_times": ["structure search with the learned potential PET-MAD and D3 (202 atoms): 960 s on 16 vCPUs (AMD EPYC).", "r²SCAN+rVV10 potentials and edges of a bulk crystal in our DFT code, 2 runs (10 to 14 atoms): 4 to 6 s each on 16 vCPUs (AMD EPYC).", "HSE06 band edges of a bulk crystal in our DFT code, 2 runs (10 to 14 atoms): 8 to 18 s each on 16 vCPUs (AMD EPYC, Intel Xeon).", "r²SCAN+rVV10 relaxation of a slab in our DFT code, 3 runs (90 to 202 atoms): 156 to 514 s each on 16 vCPUs (AMD EPYC, Intel Xeon).", "r²SCAN+rVV10 single point of a slab in our DFT code, 3 runs (90 to 202 atoms): 36 to 225 s each on 16 vCPUs (AMD EPYC, Intel Xeon)."]}